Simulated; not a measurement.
{"formula": "Ca5Al2Ge2N8", "space_group": "Pbcn", "property": "orbital make-up of the electronic states", "method": {"name": "r²SCAN, with Löwdin's projections of the states", "program": "our DFT code", "known_error": "In our tests on 61 crystals, our DFT code and VASP agreed within 0.05 eV on a centre and 1 point on a share nine times in ten, but another choice of orbitals often changes a share by 10 to 60% of itself, and typically moves a centre by 0.1 eV, or by 0.3 for an early metal's d and 0.7 for a metal's p."}, "notes": ["Our DFT code projects the states on free atoms' orbitals, made orthogonal by Löwdin's method, and our own script averages over energy, so counts and shares are approximate.", "A shell's centre is the mean energy of the middle 80% of its filled states, over all its element's atoms, and its marks are the means around their 10% and 90% points. Its count includes its share of the bonds, so a formally empty shell has one too.", "What a shell has below the lowest energy that is counted, as in the 2s bands of N, O and F, is left out, so its count can be short.", "Energies are from the valence-band top, and states are counted down to −12 eV, or −17 for Ge 4s. A shell may have gaps between its marks, so its centre is a mean and needn't be a level. Weight in a distant band can pull a mark far out, and the centre too.", "The shares of the highest filled and the lowest empty state are means over any states that are degenerate with them. Those within 0.3 eV can differ, since a flatter band nearby can outweigh that state.", "The empty d shell of Ca is projected on for the shares, and not for the counts.", "The d shell of Ca is wide enough to take in part of the neighbours' states, so its weight in the filled states can be too high.", "The remaining notes are on the crystal's structure and ground state.", "The gap in r²SCAN is typically 20 to 30% too narrow, by our tests."], "caution": "Some of these results are doubtful; see the notes after them.", "values": {"filled_shells": {"Al 3p": {"electrons_per_atom": 1.0, "centre_eV": -3.15, "lower_mark_eV": -5.2, "upper_mark_eV": -1.4}, "Ge 4s": {"electrons_per_atom": 1.0, "centre_eV": -10.67, "lower_mark_eV": -16.5, "upper_mark_eV": -5.8}, "Ge 4p": {"electrons_per_atom": 1.2, "centre_eV": -4.08, "lower_mark_eV": -5.3, "upper_mark_eV": -2.4}, "N 2p": {"electrons_per_atom": 4.6, "centre_eV": -2.28, "lower_mark_eV": -5.2, "upper_mark_eV": -0.7}}, "shares_within_0.3_eV_of_the_valence_band_top_percent": {"N 2p": 88, "Ca 3d": 7, "Al 3p": 1, "the rest": 3}, "shares_within_0.3_eV_of_the_conduction_band_bottom_percent": {"Ca 3d": 41, "N 2p": 7, "Ge 4p": 5, "Al 3p": 5, "Ge 4s": 1, "the rest": 41}, "shares_of_the_highest_filled_state_percent": {"N 2p": 91, "Ca 3d": 4, "Al 3p": 1, "the rest": 3}, "shares_of_the_lowest_empty_state_percent": {"Ca 3d": 7, "N 2p": 7, "Ge 4s": 3, "Ge 4p": 2, "Al 3p": 1, "the rest": 80}}, "structure": {"cell": {"a": 9.317, "b": 6.212, "c": 15.8}, "sites": [["Ca", "4c", 0, 0.121, 0.25], ["Ca", "8d", 0.1417, 0.1305, 0.5762], ["Ca", "8d", 0.2, 0.1778, 0.8958], ["Al", "8d", 0.1458, 0.4114, 0.7373], ["Ge", "8d", 0.0022, 0.3986, 0.426], ["N", "8d", 0.0185, 0.4133, 0.8359], ["N", "8d", 0.0486, 0.1218, 0.4047], ["N", "8d", 0.1493, 0.4912, 0.0046], ["N", "8d", 0.2315, 0.1433, 0.7321]], "relaxed_in": "r²SCAN", "starting_structure": "a guess, made by putting other elements into another crystal's structure, and relaxing or resizing it with learned potentials"}, "ground_state": {"method": "r²SCAN", "program": "our DFT code", "energy_above_hull_meV_per_atom": 0, "magnetic_order": "none"}, "notes_on_the_results": {"notes": ["The rest of the states lies in shells that aren't named, such as most elements' outer s, or in no orbital, as between the atoms. At the conduction-band bottom it is so large that the named shells are a poor description. Most metals' empty p shells aren't projected on, so their neighbours' counts and shares take in part of that weight."]}, "run_times": {"this_property": ["Our DFT code, r²SCAN single point with density of states, 2 runs (68 atoms, 36 k-points, 216-point k-mesh for the density of states): 3.2 to 4.8 min each on 16 vCPUs.", "Of these, the runs added for the analysis of the shells (methods run: r²SCAN) used 77 vCPU-minutes.", "Of these, the runs added for the analysis of the band edges (methods run: r²SCAN) used 51 vCPU-minutes.", "A calculation may also rest on runs that weren't added for it."]}}